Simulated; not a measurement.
{"material": "amorphous Si₅₄Sr₂₉Ta₁₇ oxynitride with 35% N", "family": "silicate, aluminate and oxynitride glasses", "design": {"Al": 0, "Mg": 0, "Sr": 29, "La": 0, "Y": 0, "Sc": 0, "Ta": 17, "Ti": 0, "nitrogen": 35}, "nominal_atomic_percent": {"Si": 21.36, "Sr": 11.47, "Ta": 6.73, "O": 39.28, "N": 21.15}, "method": "One small cell of this glass, which a learned potential quenched from the melt. r²SCAN in the DFT code relaxed the atoms without spin, in a cell whose volume the potential had set, and HSE06 was run on the result. A gap lies between a cell's highest filled and lowest empty levels at Γ, so tail and defect states count. The formation energy is from the elements' crystals and O₂ and N₂ molecules, with no correction. The quench is many orders of magnitude faster than any real melt's, and the glass has no hydrogen or pores, so a deposited film may be denser or lighter. This composition may crystallise, unmix or lose nitrogen when it is really melted.", "check_against_measurements": "None of these values has been checked against measurements.", "atoms_in_the_cell": {"N": 17, "O": 31, "Si": 17, "Sr": 10, "Ta": 5}, "shows_crystalline_order": false, "formation_energy_ev_per_atom": -2.352, "r2scan_gap_ev": 2.986, "hse06_gap_ev": 3.748, "relaxation": {"converged": true, "steps": 21, "energy_change_ev": -0.343, "largest_force_left_ev_per_angstrom": 0.044}, "structure_from_the_learned_potential": {"cubic_cell_side_angstrom": 10.534, "positions_angstrom": {"N": [[0.02, 4.078, 0.389], [10.199, 1.277, 7.179], [6.907, 7.324, 5.242], [5.197, 6.517, 7.688], [7.049, 10.389, 5.508], [1.316, 2.086, 9.319], [4.924, 1.871, 6.005], [5.536, 4.782, 5.455], [5.412, 8.12, 0.955], [2.558, 7.396, 6.773], [4.97, 5.473, 0.251], [4.959, 3.476, 9.088], [9.322, 1.027, 4.232], [7.858, 4.279, 9.878], [3.422, 7.599, 9.591], [4.883, 9.375, 6.22], [2.547, 4.651, 5.614]], "O": [[7.261, 6.523, 2.357], [8.462, 5.172, 4.197], [3.843, 6.432, 4.039], [1.398, 1.973, 1.557], [0.325, 9.263, 2.258], [9.185, 7.748, 3.927], [7.231, 6.908, 10.04], [7.723, 8.907, 1.381], [2.634, 4.014, 0.268], [6.81, 3.508, 7.357], [6.193, 0.596, 8.046], [1.331, 1.973, 4.743], [2.526, 5.418, 8.221], [0.461, 9.159, 5.031], [9.166, 2.041, 9.633], [4.902, 2.67, 0.91], [8.519, 2.81, 1.612], [6.914, 0.772, 2.906], [2.973, 7.097, 1.612], [3.001, 8.816, 3.894], [4.144, 3.901, 3.419], [5.745, 8.971, 3.55], [6.459, 0.385, 0.211], [3.92, 0.592, 9.393], [1.174, 7.063, 3.5], [7.576, 5.882, 7.374], [4.111, 0.007, 1.8], [2.222, 0.056, 6.414], [10.433, 10.262, 9.601], [0.242, 5.745, 6.881], [7.191, 2.582, 4.828]], "Si": [[3.931, 4.884, 4.672], [3.561, 6.767, 8.132], [6.051, 3.166, 5.96], [1.298, 2.95, 0.234], [5.699, 0.458, 6.476], [10.458, 1.192, 8.895], [6.244, 6.096, 6.378], [4.262, 3.942, 0.066], [0.146, 8.383, 3.565], [7.016, 7.494, 1.011], [7.943, 6.642, 3.88], [1.85, 5.721, 6.674], [6.191, 8.925, 5.081], [2.783, 7.319, 3.224], [9.031, 3.365, 0.163], [4.219, 7.029, 0.453], [7.65, 1.022, 4.37]], "Sr": [[9.156, 3.799, 7.47], [5.826, 8.82, 8.955], [10.245, 3.38, 3.291], [2.696, 2.488, 7.203], [6.516, 3.94, 2.571], [9.33, 7.628, 6.561], [3.255, 1.788, 3.19], [2.08, 10.234, 0.245], [1.225, 6.124, 10.365], [9.116, 0.304, 1.295]], "Ta": [[5.822, 9.927, 1.871], [5.39, 1.57, 9.637], [0.221, 0.676, 5.468], [2.961, 9.044, 5.801], [6.418, 5.045, 9.054]]}}, "structure_relaxed_by_dft": {"cubic_cell_side_angstrom": 10.534, "positions_angstrom": {"N": [[10.523, 4.122, 0.315], [10.224, 1.223, 7.189], [6.848, 7.238, 5.233], [5.182, 6.628, 7.74], [7.035, 10.319, 5.42], [1.328, 2.097, 9.325], [4.861, 1.745, 5.918], [5.494, 4.659, 5.641], [5.411, 8.247, 0.923], [2.517, 7.395, 6.81], [4.939, 5.599, 0.327], [4.933, 3.789, 9.042], [9.331, 1.0, 4.215], [7.722, 4.172, 9.976], [3.392, 7.722, 9.629], [4.87, 9.307, 6.136], [2.55, 4.638, 5.699]], "O": [[7.245, 6.585, 2.356], [8.427, 5.118, 4.158], [3.84, 6.387, 4.112], [1.366, 2.036, 1.55], [0.278, 9.135, 2.273], [9.165, 7.665, 3.954], [7.263, 6.94, 10.113], [7.739, 9.004, 1.317], [2.626, 4.066, 0.301], [6.738, 2.935, 7.498], [6.269, 0.434, 7.932], [1.335, 1.937, 4.788], [2.529, 5.488, 8.305], [0.405, 9.1, 5.055], [9.175, 2.033, 9.614], [4.989, 2.779, 0.788], [8.6, 2.762, 1.623], [6.872, 0.862, 2.905], [2.975, 7.106, 1.669], [2.951, 8.793, 3.89], [4.163, 3.86, 3.495], [5.773, 9.003, 3.445], [6.355, 0.558, 0.102], [4.078, 1.105, 9.096], [1.175, 6.988, 3.568], [7.475, 5.669, 7.411], [4.107, 0.065, 1.737], [2.183, 10.485, 6.438], [10.524, 10.279, 9.638], [0.232, 5.672, 6.96], [7.205, 2.544, 4.904]], "Si": [[3.928, 4.828, 4.752], [3.54, 6.847, 8.18], [6.008, 3.005, 6.021], [1.298, 3.007, 0.218], [5.689, 0.358, 6.403], [10.483, 1.188, 8.903], [6.162, 6.055, 6.441], [4.25, 4.045, 0.062], [0.127, 8.306, 3.597], [6.994, 7.595, 1.061], [7.904, 6.587, 3.877], [1.844, 5.703, 6.754], [6.172, 8.867, 4.975], [2.779, 7.271, 3.282], [9.026, 3.334, 0.167], [4.199, 7.144, 0.503], [7.659, 1.013, 4.361]], "Sr": [[9.052, 3.637, 7.445], [5.849, 8.89, 8.981], [10.306, 3.378, 3.277], [2.714, 2.441, 7.227], [6.509, 3.82, 2.512], [9.362, 7.506, 6.523], [3.237, 1.757, 3.234], [2.326, 10.454, 10.502], [1.221, 6.186, 10.413], [9.316, 0.281, 1.34]], "Ta": [[5.851, 10.102, 1.765], [5.681, 1.884, 9.289], [0.213, 0.636, 5.472], [2.965, 8.981, 5.794], [6.4, 5.223, 9.231]]}}, "run_times": ["a learned potential's quench at 7 K/ps in LAMMPS, 4 melts to a run, 4 runs (402 atoms): 3,438 to 4,545 s each on 4 vCPUs (AMD EPYC).", "a learned potential's quench of 6 small cells in LAMMPS (81 atoms): 288 s on 4 vCPUs (AMD EPYC).", "r²SCAN relaxation, 6 runs (77 to 84 atoms): 45 to 149 s each on 16 vCPUs (AMD EPYC).", "r²SCAN single point, 6 runs (77 to 84 atoms): 8 to 12 s each on 16 vCPUs (AMD EPYC, Intel Xeon).", "HSE06 single point, 6 runs (77 to 84 atoms): 14 to 27 s each on 16 vCPUs (AMD EPYC, Intel Xeon)."]}